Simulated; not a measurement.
{"formula": "Ta9NbO25", "space_group": "I-4", "property": "effective masses", "method": {"name": "r²SCAN without spin–orbit coupling or phonons, as the bare bands' conductivity masses, averaged over each edge's carriers at 300 K", "program": "The DFT code and BoltzTraP2 26.3.1", "known_error": "We have no test on bands as narrow as its holes', whose masses depend strongly on the functional, and whose real carriers often hop as small polarons, while in our tests the electrons' masses of 12 semiconductors were 8% off HSE06's."}, "notes": ["A carrier's mass is the harmonic mean over directions.", "The distance to the next band is the least at one k-point, among the states within 0.1 eV of the edge.", "A density-of-states mass gives the effective density of states at 300 K, and can lie under the conductivity mass where a band isn't parabolic.", "Spin–orbit coupling on its heavy atoms can change the masses markedly.", "Coordinates of k are in the reciprocal axes of the conventional cell.", "The remaining notes are on the crystal's structure and ground state.", "In a wide-gap oxide of Ti, V, Nb, Ta, Mo or W, the gap in r²SCAN is typically 0 to 15% below the measured edge of absorption, by our tests."], "values": {"electron_mass_mₑ": 1.6, "electron_masses_by_direction_mₑ": {"in the ab plane": 4.0, "along c": 0.73}, "electron_density_of_states_mass_mₑ": 3.3, "effective_density_of_conduction_states_at_300_K_per_cm3": 1.5e+20, "conduction_bottom_at": "zone-boundary point k = (0.5, 0.5, 0)", "distance_to_the_next_conduction_band_eV": 0.0, "hole_mass_mₑ": 14, "hole_masses_by_direction_mₑ": {"in the ab plane": 15, "along c": 12}, "hole_density_of_states_mass_mₑ": 9.8, "effective_density_of_valence_states_at_300_K_per_cm3": 7.7e+20, "valence_top_at": "zone-boundary point k = (0.5, 0.5, 0.5)", "distance_to_the_next_valence_band_eV": 0.0}, "structure": {"cell": {"a": 15.835, "c": 3.821}, "sites": [["Ta", "2a", 0, 0, 0], ["Ta", "8g", 0.1008, 0.22, 0.0051], ["Ta", "8g", 0.1207, 0.6795, 0.9912], ["Nb", "2c", 0, 0.5, 0.25], ["O", "2b", 0, 0, 0.5], ["O", "8g", 0.0129, 0.7217, 0.9999], ["O", "8g", 0.0507, 0.1157, 0.0031], ["O", "8g", 0.0598, 0.4221, 0.5085], ["O", "8g", 0.1124, 0.2517, 0.5048], ["O", "8g", 0.1497, 0.6606, 0.4936], ["O", "8g", 0.177, 0.7859, 0.9957]], "relaxed_in": "r²SCAN", "starting_structure": "a guess, made by putting other elements into another crystal's structure, and relaxing or resizing it with learned potentials"}, "ground_state": {"method": "r²SCAN", "program": "dft", "energy_above_hull_meV_per_atom": 0, "magnetic_order": "none"}, "run_times": {"this_property": ["r²SCAN single point with band energies, 6 runs (35 atoms, 24 k-points): from 15 s (bands at 9 k-points) to 2.1 min (bands at 320 k-points) on 16 vCPUs (AMD EPYC), summing to 7.1 min.", "BoltzTraP2, band interpolation and Boltzmann transport (35 atoms, 11 bands, 412 irreducible k-points): 13 s on 4 vCPUs (AMD EPYC).", "Together these used 1.9 vCPU-hours."]}}